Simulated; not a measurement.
{"formula": "Sc5Zr2", "space_group": "C2/c", "property": "Bader charges", "method": {"name": "r²SCAN, with Bader's analysis of the density", "program": "our DFT code", "known_error": "In our tests on over 100 crystals, our DFT code's and VASP's mean charges of an element differed by 0.01 e in the median, and by about 0.3 e at most, in perchlorates, where our DFT code's match a calculation with all the electrons."}, "notes": ["Sites are numbered by element in the order of the structure's list, and are given only where an element's atoms differ by 0.05 e or more.", "A Bader charge is not an oxidation state: in a salt it's usually smaller, and in an alloy it also counts how the atoms share the space.", "Our own script averages the atoms' charges, and gives any maximum of the density on a bond between two like atoms of a non-metal or metalloid to those atoms.", "Electrons between the atoms, as in an electride, count as an atom's unless the density has a maximum there."], "caution": "The crystal's structure or ground state is in some doubt; see the notes after the results.", "values": {"mean_charges_e": {"Sc": 0.86, "Zr": -2.15}, "charges_of_unlike_sites_e": {"Sc1": 1.0, "Sc2": 0.88, "Sc3": 0.77}, "mean_basin_volumes_Å3": {"Sc": 17.2, "Zr": 42.2}}, "structure": {"cell": {"a": 14.315, "b": 5.717, "c": 8.357, "beta": 95.42}, "sites": [["Sc", "4e", 0, 0.1616, 0.25], ["Sc", "8f", 0.1397, 0.1662, 0.9609], ["Sc", "8f", 0.2164, 0.3313, 0.3256], ["Zr", "8f", 0.0681, 0.3352, 0.605]], "relaxed_in": "r²SCAN", "starting_structure": "a guess, made by putting other elements into another crystal's structure, and relaxing or resizing it with learned potentials"}, "ground_state": {"method": "r²SCAN", "program": "our DFT code", "energy_above_hull_meV_per_atom": 15, "magnetic_order": "antiferromagnetic", "kind_of_order_is_decided_in_this_method": false}, "notes_on_the_results": {"notes": ["The remaining notes are on the crystal's structure and ground state.", "The magnetic order is undecided, since the lowest states are too close to rank with confidence. DFT often gives a metal weak moments that the real one lacks, so this one's may not be real."]}, "run_times": {"this_property": ["Our DFT code, r²SCAN single point with Bader charges (28 atoms, 144 k-points, spin-polarised): 6.5 min on 16 vCPUs (AMD EPYC)."]}}